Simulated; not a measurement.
{"material": "P6₃mc MgTe(11-20) on Fd-3m La₂Zr₂O₇(110)", "family": "junctions of semiconductors and insulators", "design": {"substrate": "La2Zr2O7", "film": "MgTe", "fit": 1}, "method": "One abrupt interface between two stoichiometric slabs in vacuum, at 0 K, with the film strained to the substrate. Indices are on the axes of each space group's standard setting. Each crystal was relaxed beforehand in r²SCAN+rVV10 in VASP. The learned potential PET-MAD ranked its faces and endings, and with D3 chose the arrangement, and but for magnetic metals and some other magnets set the film's thinning and inner displacements and each slab's far face, which DFT holds as they are. r²SCAN+rVV10 in our DFT code (PAW, 480 eV, dipole correction) relaxed up to 6 Å on each side of the interface, and the same atoms of each slab alone, for up to three pairs of endings. The values are those of the pair with the highest work of separation less the cost of its two cuts, which is the potential's less what the bare slabs gain in DFT. Band edges are those of the unstrained bulk crystals in HSE06, plus any spin–orbit shift from r²SCAN in VASP, lined up by the atoms' potentials in each slab's middle, and followed to the interface along any field there.", "check_against_measurements": {"summary": "The valence offsets were compared with published measurements on 103 pairs, whatever face was measured, and the conduction offsets on 40, many of them derived from measured gaps. They were 0.91 and 0.93 eV off (root mean square). Half of the valence offsets were within 0.38 eV, but 19 missed by over 1 eV, and the worst by 3.9 eV. Sorted afterwards, those with a face that is said to be made neutral by a partly filled plane, or with a warning of a field, did no better than predicting no change, and those with a gap of over 6 eV were about 1.2 eV off. The work and the dipole are unchecked. About a fifth of the library was added after this comparison: most of its magnets, ordered alloys and semimetals, every crystal of over 24 atoms, and those with Pr, Nd or a noble gas.", "properties": {"valence offset": {"bar": "missed, with a mean error in a change of 0.92 eV, against a bar of 0.35 and 1.76 for predicting no change", "least_change_taken_as_resolved": "0.95 eV"}, "conduction offset": {"bar": "missed, with a mean error in a change of 0.70 eV, against a bar of 0.35 and 1.42 for predicting no change", "least_change_taken_as_resolved": "0.95 eV"}}}, "known_limit": "Our DFT code often warns that a k-mesh, which is shifted off Γ, lacks the crystal's symmetry. For 107 bulk crystals with that warning, the HSE06 gaps were within 0.1 eV of VASP's. Its effect on the slabs is untested.", "warnings": ["Nothing tests how far the two crystals would react in time, or whether this interface could be grown. Other faces, endings or oxygen contents can give very different values."], "caution": "Some of these results are doubtful; see the notes after them.", "substrate": {"formula": "La2Zr2O7", "space_group": "Fd-3m", "lattice_lengths_A": [10.784, 10.784, 10.784], "face": "(110)", "cells_in_the_ending": 1, "outer_planes_before_relaxing": "O₂, LaZr at 0.3 Å, O₂ at 0.7 Å, La₂Zr₂O₆ at 2.2 Å (the cut goes through a plane of O₄, and leaves it partly filled, with O₂)", "on_the_relaxed_bare_face": "each element's outermost atom lies at a depth of 0.0 Å for O, 0.2 Å for La and 0.3 Å for Zr", "hse06_gap_eV": 5.55, "r2scan_rvv10_gap_without_spin_orbit_coupling_eV": 4.49, "spin_orbit_coupling_included": true, "bare_ionisation_energy_eV": 6.65, "bare_electron_affinity_eV": 1.1}, "film": {"formula": "MgTe", "space_group": "P6_3mc", "lattice_lengths_A": [4.554, 4.554, 7.436], "face": "(11-20)", "cells_in_the_ending": 1, "outer_planes_before_relaxing": "Mg₂Te₂, Mg₂Te₂ at 2.3 Å", "on_the_relaxed_bare_face": "each element's outermost atom lies at a depth of 0.0 Å for Te and 0.7 Å for Mg", "note": "The lattice lengths are the unstrained crystal's, and the bare levels the strained film's.", "hse06_gap_eV": 3.11, "r2scan_rvv10_gap_without_spin_orbit_coupling_eV": 3.15, "spin_orbit_coupling_included": true, "bare_ionisation_energy_eV": 6.07, "bare_electron_affinity_eV": 2.96}, "fit": "3 cells of MgTe(11-20) on 2 of La₂Zr₂O₇(110), with [1-100] along [1-10], in 164.5 Å² and 316 atoms; the film is strained by −3.3% and −3.3% in the plane and +3.6% along its normal", "values": {"valence_offset_eV": 2.01, "conduction_offset_eV": -0.42, "work_of_separation_J_per_m2": 0.56, "shortest_distance_across_A": 1.95, "interface_dipole_eV": 1.43, "alignment": "straddling (type I), with the lower conduction edge in MgTe and the higher valence edge in MgTe"}, "standard_errors": {}, "definitions": {"valence_offset_eV": "The film's valence edge less the substrate's.", "conduction_offset_eV": "The film's conduction edge less the substrate's.", "work_of_separation_J_per_m2": "The energy to part the interface into two relaxed slabs, with the film still strained.", "shortest_distance_across_A": "The shortest distance between an atom of the substrate and one of the film.", "interface_dipole_eV": "How far joining raises the film's levels against the substrate's, from where a common vacuum level puts them."}, "search": ["the learned potential PET-MAD, with D3's dispersion, relaxed 32 placings, and has a work of separation of 0.54 J/m² for this one", "La₂Zr₂O₇ ends, before relaxing and in one cell of its face, in O₂, LaZr at 0.3 Å, O₂ at 0.7 Å, La₂Zr₂O₆ at 2.2 Å (the cut goes through a plane of O₄, and leaves it partly filled, with O₂)", "MgTe ends, before relaxing and in one cell of its face, in Mg₂Te₂, Mg₂Te₂ at 2.3 Å"], "other_endings": [], "bonding": "shortest distance across 1.95 Å (Mg–O, the film's atom first); contacts within 1.17 times their covalent radii and 0.7 Å of both atoms' shortest: Mg–O 2.4 per nm² at 1.95 Å, Te–Zr 1.8 per nm² at 3.20–3.65 Å, Te–La 1.2 per nm² at 3.52–3.54 Å", "structure": {"cell_A": [[7.625, 0.0, 0.0], [0.0, 21.567, 0.0], [0.0, 0.0, 51.2]], "symbols": "O O La Zr O O La La Zr Zr O O O O O O O O O O La La Zr Zr O O O O La La Zr Zr O O O O O O O O O O La La Zr Zr O O O O La La Zr Zr O O O O O O O O O O La La Zr Zr O O O O La La Zr Zr O O O O O O O O O O La La Zr Zr O O O O La La Zr Zr O O O O O O O O La Zr O O O O La Zr O O La La Zr Zr O O O O O O O O O O La La Zr Zr O O O O La La Zr Zr O O O O O O O O O O La La Zr Zr O O O O La La Zr Zr O O O O O O O O O O La La Zr Zr O O O O La La Zr Zr O O O O O O O O O O La La Zr Zr O O O O La La Zr Zr O O O O O O O O La Zr O O Mg Mg Te Te Mg Mg Te Te Mg Mg Te Te Mg Mg Te Te Mg Mg Te Te Mg Mg Te Te Mg Mg Te Te Mg Mg Te Te Mg Mg Te Te Mg Mg Te Te Mg Mg Te Te Mg Mg Te Te Mg Mg Te Te Mg Mg Te Te Mg Mg Te Te Mg Mg Te Te Mg Mg Te Te Mg Mg Te Te Mg Mg Te Te Mg Mg Te Te Mg Mg Te Te Mg Mg Te Te Mg Mg Te Te Mg Mg Te Te", "substrate_atoms": 220, "positions_from_the_learned_potential_A": [[5.93, 8.13, 6.6], [1.7, 8.14, 6.6], [3.81, 9.62, 6.82], [7.62, 9.26, 6.92], [1.49, 0.01, 7.15], [6.13, 0.01, 7.15], [1.93, 6.74, 8.6], [5.7, 6.74, 8.6], [1.81, 1.2, 8.76], [5.82, 1.2, 8.76], [3.81, 8.34, 8.63], [0.0, 5.55, 8.75], [0.0, 2.13, 8.69], [3.81, 0.68, 8.47], [0.0, 8.57, 8.75], [3.81, 5.23, 8.68], [1.6, 21.53, 10.29], [2.25, 2.71, 10.14], [5.37, 2.71, 10.14], [6.03, 21.53, 10.29], [7.62, 4.05, 10.44], [3.81, 9.31, 10.68], [7.62, 9.36, 10.67], [3.81, 4.12, 10.45], [6.03, 8.11, 10.92], [5.38, 5.39, 10.96], [2.24, 5.39, 10.95], [1.6, 8.11, 10.93], [5.72, 1.35, 12.49], [1.91, 1.35, 12.49], [5.72, 6.74, 12.49], [1.91, 6.74, 12.49], [0.0, 2.7, 12.49], [3.81, 0.0, 12.49], [3.81, 7.63, 12.49], [0.0, 5.85, 12.49], [3.81, 3.16, 12.49], [0.0, 10.32, 12.49], [5.39, 5.39, 14.07], [6.05, 8.09, 14.07], [1.58, 8.09, 14.07], [2.23, 5.39, 14.07], [3.81, 9.44, 14.39], [0.0, 4.04, 14.39], [3.81, 4.04, 14.39], [0.0, 9.44, 14.39], [2.23, 2.7, 14.72], [1.58, 0.0, 14.72], [6.05, 0.0, 14.72], [5.39, 2.7, 14.72], [1.91, 6.74, 16.3], [5.72, 6.74, 16.3], [1.91, 1.35, 16.3], [5.72, 1.35, 16.3], [3.81, 8.09, 16.3], [0.0, 5.39, 16.3], [0.0, 2.23, 16.3], [3.81, 0.46, 16.3], [0.0, 8.55, 16.3], [3.81, 4.93, 16.3], [1.58, 0.0, 17.88], [2.23, 2.7, 17.88], [5.39, 2.7, 17.88], [6.05, 0.0, 17.88], [0.0, 4.04, 18.21], [3.81, 9.44, 18.21], [0.0, 9.44, 18.21], [3.81, 4.04, 18.21], [6.05, 8.09, 18.53], [5.39, 5.39, 18.53], [2.23, 5.39, 18.53], [1.58, 8.09, 18.53], [5.72, 1.35, 20.11], [1.91, 1.35, 20.11], [5.72, 6.74, 20.11], [1.91, 6.74, 20.11], [0.0, 2.7, 20.11], [3.81, 0.0, 20.11], [3.81, 7.63, 20.11], [0.0, 5.85, 20.11], [3.81, 3.16, 20.11], [0.0, 10.32, 20.11], [5.35, 5.42, 21.65], [6.02, 8.14, 21.67], [1.57, 8.15, 21.57], [2.21, 5.39, 21.68], [3.75, 9.27, 21.92], [7.59, 4.09, 22.13], [3.79, 4.13, 22.13], [0.02, 9.38, 21.99], [2.24, 2.72, 22.51], [1.55, 21.54, 22.53], [5.96, 0.01, 22.23], [5.38, 2.74, 22.36], [1.87, 6.57, 24.15], [5.62, 6.79, 23.9], [1.78, 1.32, 23.94], [5.76, 1.26, 23.75], [3.5, 8.27, 23.94], [7.5, 5.51, 23.87], [7.56, 2.19, 23.93], [3.8, 0.86, 24.33], [0.1, 8.45, 23.85], [3.81, 5.17, 23.92], [1.37, 0.35, 25.79], [6.21, 21.36, 25.04], [3.61, 9.65, 25.81], [7.53, 9.31, 25.65], [5.65, 8.6, 25.45], [1.54, 8.01, 26.18], [5.93, 18.92, 6.6], [1.7, 18.92, 6.6], [3.81, 20.41, 6.82], [7.62, 20.04, 6.92], [1.49, 10.79, 7.15], [6.13, 10.79, 7.15], [1.93, 17.53, 8.6], [5.7, 17.53, 8.6], [1.81, 11.99, 8.76], [5.82, 11.98, 8.76], [3.81, 19.12, 8.63], [0.0, 16.33, 8.75], [0.0, 12.92, 8.69], [3.81, 11.46, 8.47], [0.0, 19.35, 8.75], [3.81, 16.01, 8.68], [1.6, 10.75, 10.29], [2.25, 13.49, 10.14], [5.37, 13.5, 10.14], [6.03, 10.75, 10.29], [7.62, 14.84, 10.44], [3.81, 20.1, 10.68], [7.62, 20.14, 10.67], [3.81, 14.9, 10.45], [6.03, 18.89, 10.92], [5.38, 16.17, 10.96], [2.24, 16.17, 10.95], [1.6, 18.89, 10.93], [5.72, 12.13, 12.49], [1.91, 12.13, 12.49], [5.72, 17.52, 12.49], [1.91, 17.52, 12.49], [0.0, 13.48, 12.49], [3.81, 10.78, 12.49], [3.81, 18.41, 12.49], [0.0, 16.64, 12.49], [3.81, 13.94, 12.49], [0.0, 21.11, 12.49], [5.39, 16.18, 14.07], [6.05, 18.87, 14.07], [1.58, 18.87, 14.07], [2.23, 16.18, 14.07], [3.81, 20.22, 14.39], [0.0, 14.83, 14.39], [3.81, 14.83, 14.39], [0.0, 20.22, 14.39], [2.23, 13.48, 14.72], [1.58, 10.78, 14.72], [6.05, 10.78, 14.72], [5.39, 13.48, 14.72], [1.91, 17.52, 16.3], [5.72, 17.52, 16.3], [1.91, 12.13, 16.3], [5.72, 12.13, 16.3], [3.81, 18.87, 16.3], [0.0, 16.18, 16.3], [0.0, 13.02, 16.3], [3.81, 11.25, 16.3], [0.0, 19.33, 16.3], [3.81, 15.71, 16.3], [1.58, 10.78, 17.88], [2.23, 13.48, 17.88], [5.39, 13.48, 17.88], [6.05, 10.78, 17.88], [0.0, 14.83, 18.21], [3.81, 20.22, 18.21], [0.0, 20.22, 18.21], [3.81, 14.83, 18.21], [6.05, 18.87, 18.53], [5.39, 16.18, 18.53], [2.23, 16.18, 18.53], [1.58, 18.87, 18.53], [5.72, 12.13, 20.11], [1.91, 12.13, 20.11], [5.72, 17.52, 20.11], [1.91, 17.52, 20.11], [0.0, 13.48, 20.11], [3.81, 10.78, 20.11], [3.81, 18.41, 20.11], [0.0, 16.64, 20.11], [3.81, 13.94, 20.11], [0.0, 21.11, 20.11], [5.41, 16.17, 21.68], [6.06, 18.93, 21.57], [1.6, 18.93, 21.67], [2.28, 16.21, 21.66], [3.88, 20.05, 21.93], [0.03, 14.87, 22.12], [3.84, 14.91, 22.13], [7.61, 20.16, 21.98], [2.25, 13.52, 22.36], [1.67, 10.79, 22.23], [6.07, 10.76, 22.52], [5.38, 13.51, 22.52], [2.01, 17.57, 23.9], [5.75, 17.35, 24.16], [1.86, 12.05, 23.75], [5.84, 12.1, 23.94], [4.13, 19.06, 23.95], [0.12, 16.29, 23.87], [0.06, 12.98, 23.93], [3.83, 11.64, 24.33], [7.52, 19.23, 23.84], [3.82, 15.95, 23.92], [1.4, 10.57, 25.04], [6.26, 11.14, 25.79], [3.99, 20.44, 25.82], [0.08, 20.1, 25.64], [6.11, 18.78, 26.19], [1.97, 19.38, 25.45], [4.65, 8.25, 43.89], [3.0, 4.65, 43.88], [5.37, 3.55, 44.6], [2.29, 7.15, 44.6], [1.32, 7.83, 42.11], [6.34, 4.24, 42.11], [1.38, 3.43, 42.02], [6.28, 7.03, 42.02], [5.11, 7.9, 39.67], [2.54, 4.3, 39.67], [5.16, 3.46, 39.67], [2.49, 7.05, 39.67], [1.3, 7.9, 37.31], [6.35, 4.3, 37.31], [1.35, 3.46, 37.31], [6.3, 7.05, 37.31], [5.11, 7.9, 34.95], [2.54, 4.3, 34.95], [5.16, 3.46, 34.95], [2.49, 7.05, 34.95], [1.28, 7.85, 32.62], [6.44, 4.3, 32.66], [1.45, 3.46, 32.49], [6.28, 7.06, 32.59], [5.15, 7.98, 30.23], [2.66, 4.26, 30.06], [5.25, 3.36, 30.34], [2.56, 7.02, 30.31], [1.17, 7.74, 28.07], [6.93, 4.41, 28.49], [1.72, 3.82, 27.43], [6.16, 6.9, 27.92], [4.65, 1.06, 43.89], [3.0, 19.02, 43.88], [5.37, 17.93, 44.6], [2.29, 21.53, 44.6], [1.32, 0.64, 42.11], [6.34, 18.61, 42.11], [1.38, 17.81, 42.02], [6.28, 21.4, 42.02], [5.11, 0.71, 39.67], [2.54, 18.68, 39.67], [5.16, 17.84, 39.67], [2.49, 21.43, 39.67], [1.3, 0.71, 37.31], [6.35, 18.68, 37.31], [1.35, 17.84, 37.31], [6.3, 21.43, 37.31], [5.11, 0.71, 34.95], [2.54, 18.68, 34.95], [5.16, 17.84, 34.95], [2.49, 21.43, 34.95], [1.39, 0.69, 32.49], [6.38, 18.64, 32.62], [1.38, 17.85, 32.59], [6.4, 21.38, 32.72], [5.08, 0.61, 30.47], [2.52, 18.76, 30.22], [5.11, 17.79, 30.32], [2.46, 21.53, 29.97], [1.14, 1.13, 27.57], [6.49, 18.51, 28.08], [1.52, 17.68, 27.91], [6.44, 21.37, 28.28], [4.65, 15.43, 43.89], [3.0, 11.83, 43.88], [5.37, 10.74, 44.6], [2.29, 14.34, 44.6], [1.32, 15.02, 42.11], [6.34, 11.42, 42.11], [1.38, 10.62, 42.02], [6.28, 14.21, 42.02], [5.11, 15.09, 39.67], [2.54, 11.49, 39.67], [5.16, 10.65, 39.67], [2.49, 14.24, 39.67], [1.3, 15.09, 37.31], [6.35, 11.49, 37.31], [1.35, 10.65, 37.31], [6.3, 14.24, 37.31], [5.11, 15.09, 34.95], [2.54, 11.49, 34.95], [5.16, 10.65, 34.95], [2.49, 14.24, 34.95], [1.22, 15.09, 32.66], [6.27, 11.48, 32.5], [1.26, 10.59, 32.72], [6.22, 14.24, 32.5], [5.01, 15.04, 30.07], [2.58, 11.38, 30.47], [5.2, 10.75, 29.98], [2.42, 14.13, 30.36], [0.74, 15.19, 28.5], [6.5, 11.91, 27.56], [1.22, 10.61, 28.27], [5.95, 14.61, 27.44]], "relaxed_positions_A": [[5.93, 8.13, 6.6], [1.7, 8.14, 6.6], [3.81, 9.62, 6.82], [7.62, 9.26, 6.92], [1.49, 0.01, 7.15], [6.13, 0.01, 7.15], [1.93, 6.74, 8.6], [5.7, 6.74, 8.6], [1.81, 1.2, 8.76], [5.82, 1.2, 8.76], [3.81, 8.34, 8.63], [0.0, 5.55, 8.75], [0.0, 2.13, 8.69], [3.81, 0.68, 8.47], [0.0, 8.57, 8.75], [3.81, 5.23, 8.68], [1.6, 21.53, 10.29], [2.25, 2.71, 10.14], [5.37, 2.71, 10.14], [6.03, 21.53, 10.29], [7.62, 4.05, 10.44], [3.81, 9.31, 10.68], [7.62, 9.36, 10.67], [3.81, 4.12, 10.45], [6.03, 8.11, 10.92], [5.38, 5.39, 10.96], [2.24, 5.39, 10.95], [1.6, 8.11, 10.93], [5.72, 1.35, 12.49], [1.91, 1.35, 12.49], [5.72, 6.74, 12.49], [1.91, 6.74, 12.49], [0.0, 2.7, 12.49], [3.81, 0.0, 12.49], [3.81, 7.63, 12.49], [0.0, 5.85, 12.49], [3.81, 3.16, 12.49], [0.0, 10.32, 12.49], [5.39, 5.39, 14.07], [6.05, 8.09, 14.07], [1.58, 8.09, 14.07], [2.23, 5.39, 14.07], [3.81, 9.44, 14.39], [0.0, 4.04, 14.39], [3.81, 4.04, 14.39], [0.0, 9.44, 14.39], [2.23, 2.7, 14.72], [1.58, 0.0, 14.72], [6.05, 0.0, 14.72], [5.39, 2.7, 14.72], [1.91, 6.74, 16.3], [5.72, 6.74, 16.3], [1.91, 1.35, 16.3], [5.72, 1.35, 16.3], [3.81, 8.09, 16.3], [0.0, 5.39, 16.3], [0.0, 2.23, 16.3], [3.81, 0.46, 16.3], [0.0, 8.55, 16.3], [3.81, 4.93, 16.3], [1.58, 0.0, 17.88], [2.23, 2.7, 17.88], [5.39, 2.7, 17.88], [6.05, 0.0, 17.88], [0.0, 4.04, 18.21], [3.81, 9.44, 18.21], [0.0, 9.44, 18.21], [3.81, 4.04, 18.21], [6.05, 8.09, 18.53], [5.39, 5.39, 18.53], [2.23, 5.39, 18.53], [1.58, 8.09, 18.53], [5.72, 1.35, 20.11], [1.91, 1.35, 20.11], [5.72, 6.74, 20.11], [1.91, 6.74, 20.11], [0.0, 2.7, 20.11], [3.81, 0.0, 20.11], [3.81, 7.63, 20.11], [0.0, 5.85, 20.11], [3.81, 3.16, 20.11], [0.0, 10.32, 20.11], [5.35, 5.42, 21.66], [6.03, 8.14, 21.67], [1.57, 8.13, 21.61], [2.21, 5.39, 21.68], [3.76, 9.29, 21.93], [7.58, 4.08, 22.13], [3.79, 4.13, 22.14], [0.02, 9.38, 21.99], [2.23, 2.72, 22.51], [1.56, 21.54, 22.52], [5.96, 0.01, 22.23], [5.39, 2.73, 22.35], [1.87, 6.62, 24.06], [5.62, 6.78, 23.92], [1.78, 1.32, 23.94], [5.76, 1.27, 23.76], [3.55, 8.27, 23.93], [7.51, 5.51, 23.86], [7.57, 2.19, 23.95], [3.8, 0.84, 24.32], [0.06, 8.46, 23.85], [3.8, 5.16, 23.91], [1.39, 0.33, 25.8], [6.23, 21.35, 25.02], [3.63, 9.65, 25.79], [7.54, 9.29, 25.66], [5.66, 8.54, 25.54], [1.54, 7.98, 26.16], [5.93, 18.92, 6.6], [1.7, 18.92, 6.6], [3.81, 20.41, 6.82], [7.62, 20.04, 6.92], [1.49, 10.79, 7.15], [6.13, 10.79, 7.15], [1.93, 17.53, 8.6], [5.7, 17.53, 8.6], [1.81, 11.99, 8.76], [5.82, 11.98, 8.76], [3.81, 19.12, 8.63], [0.0, 16.33, 8.75], [0.0, 12.92, 8.69], [3.81, 11.46, 8.47], [0.0, 19.35, 8.75], [3.81, 16.01, 8.68], [1.6, 10.75, 10.29], [2.25, 13.49, 10.14], [5.37, 13.5, 10.14], [6.03, 10.75, 10.29], [7.62, 14.84, 10.44], [3.81, 20.1, 10.68], [7.62, 20.14, 10.67], [3.81, 14.9, 10.45], [6.03, 18.89, 10.92], [5.38, 16.17, 10.96], [2.24, 16.17, 10.95], [1.6, 18.89, 10.93], [5.72, 12.13, 12.49], [1.91, 12.13, 12.49], [5.72, 17.52, 12.49], [1.91, 17.52, 12.49], [0.0, 13.48, 12.49], [3.81, 10.78, 12.49], [3.81, 18.41, 12.49], [0.0, 16.64, 12.49], [3.81, 13.94, 12.49], [0.0, 21.11, 12.49], [5.39, 16.18, 14.07], [6.05, 18.87, 14.07], [1.58, 18.87, 14.07], [2.23, 16.18, 14.07], [3.81, 20.22, 14.39], [0.0, 14.83, 14.39], [3.81, 14.83, 14.39], [0.0, 20.22, 14.39], [2.23, 13.48, 14.72], [1.58, 10.78, 14.72], [6.05, 10.78, 14.72], [5.39, 13.48, 14.72], [1.91, 17.52, 16.3], [5.72, 17.52, 16.3], [1.91, 12.13, 16.3], [5.72, 12.13, 16.3], [3.81, 18.87, 16.3], [0.0, 16.18, 16.3], [0.0, 13.02, 16.3], [3.81, 11.25, 16.3], [0.0, 19.33, 16.3], [3.81, 15.71, 16.3], [1.58, 10.78, 17.88], [2.23, 13.48, 17.88], [5.39, 13.48, 17.88], [6.05, 10.78, 17.88], [0.0, 14.83, 18.21], [3.81, 20.22, 18.21], [0.0, 20.22, 18.21], [3.81, 14.83, 18.21], [6.05, 18.87, 18.53], [5.39, 16.18, 18.53], [2.23, 16.18, 18.53], [1.58, 18.87, 18.53], [5.72, 12.13, 20.11], [1.91, 12.13, 20.11], [5.72, 17.52, 20.11], [1.91, 17.52, 20.11], [0.0, 13.48, 20.11], [3.81, 10.78, 20.11], [3.81, 18.41, 20.11], [0.0, 16.64, 20.11], [3.81, 13.94, 20.11], [0.0, 21.11, 20.11], [5.42, 16.17, 21.68], [6.06, 18.91, 21.61], [1.6, 18.92, 21.67], [2.27, 16.2, 21.66], [3.86, 20.07, 21.93], [0.04, 14.86, 22.13], [3.83, 14.91, 22.14], [7.61, 20.17, 21.99], [2.24, 13.52, 22.35], [1.67, 10.79, 22.23], [6.07, 10.76, 22.52], [5.39, 13.5, 22.51], [2.01, 17.56, 23.92], [5.76, 17.4, 24.06], [1.86, 12.05, 23.76], [5.84, 12.11, 23.94], [4.08, 19.06, 23.93], [0.12, 16.3, 23.86], [0.06, 12.98, 23.95], [3.82, 11.63, 24.32], [7.56, 19.25, 23.85], [3.82, 15.95, 23.91], [1.39, 10.56, 25.02], [6.24, 11.11, 25.8], [3.99, 20.44, 25.8], [0.09, 20.08, 25.66], [6.1, 18.76, 26.17], [1.97, 19.33, 25.54], [4.66, 8.21, 43.95], [3.01, 4.61, 43.95], [5.37, 3.52, 44.67], [2.29, 7.11, 44.67], [1.32, 7.79, 42.17], [6.34, 4.2, 42.17], [1.38, 3.39, 42.08], [6.28, 6.99, 42.08], [5.12, 7.86, 39.74], [2.54, 4.27, 39.74], [5.16, 3.43, 39.74], [2.49, 7.02, 39.74], [1.3, 7.86, 37.38], [6.36, 4.27, 37.38], [1.35, 3.43, 37.38], [6.31, 7.02, 37.38], [5.12, 7.86, 35.02], [2.54, 4.27, 35.02], [5.16, 3.43, 35.02], [2.49, 7.02, 35.02], [1.29, 7.81, 32.66], [6.44, 4.26, 32.72], [1.46, 3.44, 32.56], [6.28, 7.02, 32.66], [5.18, 7.93, 30.28], [2.69, 4.23, 30.13], [5.27, 3.3, 30.41], [2.57, 7.0, 30.34], [1.2, 7.68, 28.06], [6.95, 4.35, 28.55], [1.76, 3.74, 27.52], [6.18, 6.83, 27.99], [4.66, 1.02, 43.95], [3.01, 18.99, 43.95], [5.37, 17.9, 44.67], [2.29, 21.49, 44.67], [1.32, 0.6, 42.17], [6.34, 18.58, 42.17], [1.38, 17.77, 42.08], [6.28, 21.37, 42.08], [5.12, 0.68, 39.74], [2.54, 18.65, 39.74], [5.16, 17.8, 39.74], [2.49, 21.4, 39.74], [1.3, 0.68, 37.38], [6.36, 18.65, 37.38], [1.35, 17.8, 37.38], [6.31, 21.4, 37.38], [5.12, 0.68, 35.02], [2.54, 18.65, 35.02], [5.16, 17.8, 35.02], [2.49, 21.4, 35.02], [1.37, 0.66, 32.55], [6.37, 18.6, 32.67], [1.37, 17.81, 32.66], [6.38, 21.35, 32.76], [5.06, 0.55, 30.5], [2.47, 18.71, 30.28], [5.09, 17.78, 30.35], [2.42, 21.49, 30.03], [1.12, 1.06, 27.59], [6.45, 18.46, 28.06], [1.47, 17.61, 27.99], [6.36, 21.36, 28.26], [4.66, 15.4, 43.95], [3.01, 11.8, 43.95], [5.37, 10.71, 44.67], [2.29, 14.3, 44.67], [1.32, 14.98, 42.17], [6.34, 11.39, 42.17], [1.38, 10.58, 42.08], [6.28, 14.18, 42.08], [5.12, 15.05, 39.74], [2.54, 11.46, 39.74], [5.16, 10.61, 39.74], [2.49, 14.21, 39.74], [1.3, 15.05, 37.38], [6.36, 11.46, 37.38], [1.35, 10.61, 37.38], [6.31, 14.21, 37.38], [5.12, 15.05, 35.02], [2.54, 11.46, 35.02], [5.16, 10.61, 35.02], [2.49, 14.21, 35.02], [1.22, 15.05, 32.72], [6.28, 11.44, 32.55], [1.27, 10.56, 32.77], [6.2, 14.22, 32.56], [4.97, 15.02, 30.14], [2.59, 11.33, 30.5], [5.23, 10.71, 30.03], [2.39, 14.08, 30.41], [0.71, 15.12, 28.56], [6.52, 11.85, 27.59], [1.29, 10.59, 28.25], [5.9, 14.52, 27.53]], "largest_force_eV_per_A": 0.054}, "notes_on_the_results": {"warnings": ["La₂Zr₂O₇'s bare levels, and so the dipole, are those of its partly filled plane, and may be far from a real surface's. So may the line-up, where the crystals hardly bond."]}, "run_times": ["structure search with the learned potential PET-MAD and D3 (316 atoms): 821 s on 16 vCPUs (AMD EPYC).", "r²SCAN+rVV10 potentials and edges of a bulk crystal in our DFT code, 2 runs (4 to 22 atoms): 9 to 13 s each on 16 vCPUs (AMD EPYC).", "HSE06 band edges of a bulk crystal in our DFT code (22 atoms): 13 s on 60 vCPUs (AMD EPYC).", "HSE06 band edges of a bulk crystal in our DFT code (4 atoms): 11 s on 16 vCPUs (AMD EPYC).", "r²SCAN+rVV10 relaxation of a slab in our DFT code (316 atoms): 1,209 s on 60 vCPUs (Intel Xeon).", "r²SCAN+rVV10 single point of a slab in our DFT code (316 atoms): 691 s on 60 vCPUs (Intel Xeon).", "r²SCAN+rVV10 relaxation of a slab in our DFT code, 2 runs (96 to 220 atoms): 74 to 448 s each on 16 vCPUs (AMD EPYC, Intel Xeon).", "r²SCAN+rVV10 single point of a slab in our DFT code, 2 runs (96 to 220 atoms): 98 to 484 s each on 16 vCPUs (AMD EPYC, Intel Xeon).", "r²SCAN+rVV10 relaxation of a slab in our DFT code, with no result as it stopped with an error, 2 runs: 396 to 634 s each on 16 vCPUs (AMD EPYC, Intel Xeon)."]}